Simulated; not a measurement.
{"title": "Diffusion of Be through Ta₂N, as an interstitial", "series": ["Be in conducting nitrides, between the sites", "Guests in Ta₂N, between the sites"], "method": "Plane-wave PAW DFT in our DFT code, in a neutral periodic cell of the ideal crystal, of fixed size, at 0 K, with no zero-point energy or spin–orbit coupling. The learned potential PET-OMat-S 1.0 proposed starting structures, and gives none of the values. r²SCAN relaxed them with quicker settings: a 2×2×2 k-mesh, a smearing of 0.2 eV, coarser grids, larger cores for a host's late metals, and plane waves that fade out around 390 eV. r²SCAN's energies are single points at those structures, on a 6×6×6 mesh (interpolated from a coarser one) with that cutoff at 510 eV and a search for lower electronic and magnetic states, and are extrapolated from a smearing of 0.1 eV to none. PBEsol, RPBE and optB86b-vdW gave single points on the coarse mesh, with spin only where r²SCAN has moments and with those structures stretched to each one's own lattice, and take r²SCAN's correction for the mesh. Tantalum has 13 valence electrons.", "search": "The potential found 20 forms and tried 75 paths between them. r²SCAN then made 19 relaxations, screened the saddles that could matter by single points, and made 5 climbing-image elastic bands, from bent starts. No saddle's vibrations were calculated. The search lets the guest push out a host atom that stays near, but adds no other defect to the ideal crystal. This is diffusion through the perfect lattice, while in a real film grain boundaries are often much faster.", "definitions": "The migration barrier is the highest saddle of the lowest path found on which the guest can travel without end, over the defect's lowest form. The highest saddle over the guest's own element is the solution energy plus the barrier. The guest comes from hexagonal close-packed Be. A relaxation volume is by how much the defect would swell the crystal at a fixed shape (which the bulk modulus also assumes), and directions are on the conventional cell's three axes.", "known_errors": "Interstitials' barriers in compounds haven't been checked against measurements. In tests, a final mesh 1.6 times as dense moved 9 barriers by 0.01 eV on average (0.4% of their size, and 0.03 eV at most), and 21 vacancies' formation energies by 0.03 eV on average (1.4% of their size, and 0.13 eV at most). Cells of twice the size moved 14 barriers by 0.09 eV on average (3.0% of their size, and 0.39 eV at most), and 12 vacancies' formation energies by 0.07 eV on average (2.3% of their size, and 0.29 eV at most). VASP in our DFT code's place moved 7 barriers by 0.01 eV on average (0.3% of their size, and 0.02 eV at most), and 4 vacancies' formation energies by 0.01 eV on average (0.3% of their size, and 0.02 eV at most). The search can miss a lower path or form. Of 53 routes that a test searched again, twice as hard and with other potentials, 4 ended with a saddle or a resting form over 0.1 eV lower, and 2 with one that much higher, by up to 23% of the barrier. ", "host": {"name": "Ta₂N", "structure": "ε-Fe₂N type, a hexagonal metal with half its octahedral holes filled", "space_group": "P-31m (162)", "r²SCAN lattice constants, Å": [5.29, 5.29, 4.931], "r²SCAN bulk modulus, GPa": 298, "supercell": "108 sites, at least 11.67 Å from their images", "formation energy, eV per atom": {"r²SCAN": -1.03, "PBEsol": -1.06, "RPBE": -0.78, "optB86b-vdW": -1.03}, "r²SCAN mean Bader charges, e": {"Ta": 0.93, "N": -1.86}, "r²SCAN chemical potentials, in eV from the pure elements'": {"Ta-rich": {"Ta": 0.0, "N": -3.09}, "N-rich": {"Ta": -1.54, "N": 0.0}}}, "values": {"migration barrier, eV": {"r²SCAN": 2.36, "PBEsol": 2.31, "RPBE": 2.24, "optB86b-vdW": 2.22}, "solution energy, eV": {"r²SCAN": 2.26, "PBEsol": 2.26, "RPBE": 2.19, "optB86b-vdW": 2.18}, "highest saddle over the guest's own element, eV": {"r²SCAN": 4.62, "PBEsol": 4.57, "RPBE": 4.43, "optB86b-vdW": 4.4}, "directions": "That barrier is for travel within the (0 0 1) plane or any equivalent.", "migration barrier in all three dimensions (an upper bound), eV": {"r²SCAN": 3.39, "PBEsol": 3.37, "RPBE": 3.18, "optB86b-vdW": 3.27}, "agreement": "r²SCAN, PBEsol, RPBE and optB86b-vdW put the migration barrier from 2.22 to 2.36 eV, a spread of 6% of r²SCAN's value."}, "rates": {"about": "Each is log₁₀ of a rate in s⁻¹, as ν exp(−E/kT) with that functional's energy. ν is 11 THz, the frequency in a sine-shaped well of the limiting hop's r²SCAN height, length and mass. That leaves out the entropy and the number of equivalent hops, which can add two or more decades, and an error of 0.1 eV is 0.75 decades at 400 °C.", "one interstitial's passages over the highest saddle": {"100 °C": {"r²SCAN": -18.9, "PBEsol": -18.1, "RPBE": -17.2, "optB86b-vdW": -17.0}, "400 °C": {"r²SCAN": -4.6, "PBEsol": -4.2, "RPBE": -3.7, "optB86b-vdW": -3.6}, "800 °C": {"r²SCAN": 2.0, "PBEsol": 2.2, "RPBE": 2.5, "optB86b-vdW": 2.6}}}, "the lowest form, in r²SCAN": {"form": "The guest lies off the sites, 2.14 Å from the nearest.", "guest's nearest atoms' distances, Å": {"Ta": [2.23, 2.23, 2.23, 2.23, 2.23, 2.23], "N": [2.57, 2.57]}, "guest's Bader charge, e": 0.53, "guest's Bader volume, Å³": 4.6, "guest's moment, μB": 0.0, "relaxation volume, Å³": 7.5, "atoms around the guest (x y z from it, Å)": "Ta 0.96 -1.54 -1.31; Ta -0.96 -1.54 1.31; Ta 1.81 -0.06 1.31; Ta 0.85 1.60 -1.31; Ta -1.81 -0.06 -1.31; Ta -0.85 1.60 1.31; N 0.00 0.00 -2.57; N 0.00 0.00 2.57; N 2.65 -1.53 0.00; N -2.65 -1.53 0.00; N 0.00 3.06 0.00"}, "the highest saddle, in r²SCAN": {"on a hop in which": "the guest moves 3.05 Å", "guest's nearest atoms' distances, Å": {"Ta": [2.04, 2.05, 2.53, 2.53, 2.54, 2.54]}, "guest's Bader charge, e": 0.55, "guest's Bader volume, Å³": 5.2, "guest's moment, μB": 0.0, "relaxation volume, Å³": 8.8, "atoms around the guest (x y z from it, Å)": "Ta 0.61 -1.06 1.64; Ta -0.61 1.06 -1.64; Ta -0.43 -2.20 -1.19; Ta 2.12 -0.73 -1.19; Ta -2.12 0.73 1.19; Ta 0.43 2.20 1.19; N 1.35 -2.33 0.03; N -1.35 2.34 -0.03; N 1.32 0.80 -2.55; N -1.35 -0.74 -2.55; N 1.35 0.75 2.55; N -1.32 -0.80 2.55; Ta 3.06 0.74 1.23; Ta -2.17 -2.28 1.23; Ta 2.17 2.28 -1.23; Ta -3.06 -0.74 -1.23"}, "path": {"about": "Energies here are r²SCAN's with the quicker settings, over form A, which is the lowest with the final ones. These hops can be repeated without end, and each round advances the guest by 2.65 Å along [1 0 0] on average.", "forms": {"A": {"energy, eV": 0.0, "form": "The guest lies off the sites, 2.14 Å from the nearest."}}, "hops": [{"from": "A", "to": "A", "in which": "the guest moves 3.05 Å", "top, eV": 2.28}]}, "run_times": ["r²SCAN relaxation of the perfect supercell, in our DFT code (108 atoms): 62 s on 16 vCPUs (AMD EPYC).", "r²SCAN single points at the full cutoff, on the fine mesh with a search for lower electronic states, and on the coarse mesh, in our DFT code (108 atoms): 356 s on 32 vCPUs (AMD EPYC).", "single points in PBEsol, RPBE, optB86b-vdW, in our DFT code (108 atoms): 112 s on 8 vCPUs (AMD EPYC).", "relaxations of a reference crystal or molecule in each functional, in our DFT code, 8 runs (1 to 9 atoms): 5 to 60 s each on 8 vCPUs (AMD EPYC).", "a search for forms and paths with the learned potential PET-OMat-S 1.0, which only proposes structures, 2 runs (109 atoms): 975 to 1,506 s each on 8 vCPUs (AMD EPYC, Intel Xeon).", "a stretch of the search for the lowest path, which is many r²SCAN relaxations and elastic bands, in our DFT code (109 atoms): 170 s on one H100.", "r²SCAN single points at the full cutoff, on the fine mesh with a search for lower electronic states, and on the coarse mesh, in our DFT code, 4 runs (109 atoms): 34 to 45 s each on one H100.", "single points in PBEsol, RPBE, optB86b-vdW, in our DFT code (109 atoms): 32 s on one H100."]}